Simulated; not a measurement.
{"material": "Pnma ThS₂(100) on P-4m2 Ga₂AsP(100) [zincblende (110)]", "family": "junctions of semiconductors and insulators", "design": {"substrate": "Ga2AsP", "film": "ThS2", "fit": 1}, "method": "One abrupt interface between two stoichiometric slabs in vacuum, at 0 K, with the film strained to the substrate. Indices are on the axes of each space group's standard setting. Each crystal was relaxed beforehand in r²SCAN+rVV10 in VASP. The learned potential PET-MAD ranked its faces and endings, and with D3 chose the arrangement, and but for magnetic metals and some other magnets set the film's thinning and inner displacements and each slab's far face, which DFT holds as they are. r²SCAN+rVV10 in our DFT code (PAW, 480 eV, dipole correction) relaxed up to 6 Å on each side of the interface, and the same atoms of each slab alone, for up to three pairs of endings. The values are those of the pair with the highest work of separation less the cost of its two cuts, which is the potential's less what the bare slabs gain in DFT. Band edges are those of the unstrained bulk crystals in HSE06, plus any spin–orbit shift from r²SCAN in VASP, lined up by the atoms' potentials in each slab's middle, and followed to the interface along any field there.", "check_against_measurements": {"summary": "The valence offsets were compared with published measurements on 103 pairs, whatever face was measured, and the conduction offsets on 40, many of them derived from measured gaps. They were 0.91 and 0.93 eV off (root mean square). Half of the valence offsets were within 0.38 eV, but 19 missed by over 1 eV, and the worst by 3.9 eV. Sorted afterwards, those with a face that is said to be made neutral by a partly filled plane, or with a warning of a field, did no better than predicting no change, and those with a gap of over 6 eV were about 1.2 eV off. The work and the dipole are unchecked. About a fifth of the library was added after this comparison: most of its magnets, ordered alloys and semimetals, every crystal of over 24 atoms, and those with Pr, Nd or a noble gas.", "properties": {"valence offset": {"bar": "missed, with a mean error in a change of 0.92 eV, against a bar of 0.35 and 1.76 for predicting no change", "least_change_taken_as_resolved": "0.95 eV"}, "conduction offset": {"bar": "missed, with a mean error in a change of 0.70 eV, against a bar of 0.35 and 1.42 for predicting no change", "least_change_taken_as_resolved": "0.95 eV"}}}, "warnings": ["Under this face, Ga₂AsP's ordered cell has planes with unlike shares of As and P, where a random alloy's are alike. So its bare levels and the values belong to this ordering and ending, and needn't be the alloy's.", "Ga₂AsP is a small ordered cell, which stands for a crystal whose mixed atoms are usually disordered. Its gap and band edges may differ from a random one's by a few tenths of an eV.", "Nothing tests how far the two crystals would react in time, or whether this interface could be grown. Other faces, endings or oxygen contents can give very different values."], "caution": "Some of these results are doubtful; see the notes after them.", "substrate": {"formula": "Ga2AsP", "space_group": "P-4m2", "lattice_lengths_A": [3.912, 3.912, 5.561], "face": "(100)", "cells_in_the_ending": 1, "outer_planes_before_relaxing": "GaP, GaAs at 2.0 Å", "on_the_relaxed_bare_face": "each element's outermost atom lies at a depth of 0.0 Å for P, 0.5 Å for Ga and 2.1 Å for As", "hse06_gap_eV": 1.76, "r2scan_rvv10_gap_without_spin_orbit_coupling_eV": 1.45, "spin_orbit_coupling_included": true, "bare_ionisation_energy_eV": 5.4, "bare_electron_affinity_eV": 3.64}, "film": {"formula": "ThS2", "space_group": "Pnma", "lattice_lengths_A": [7.269, 4.285, 8.624], "face": "(100)", "cells_in_the_ending": 1, "outer_planes_before_relaxing": "S, S at 1.2 Å, Th₂ at 2.0 Å, S at 2.8 Å", "on_the_relaxed_bare_face": "each element's outermost atom lies at a depth of 0.0 Å for S and 1.6 Å for Th", "note": "The lattice lengths are the unstrained crystal's, and the bare levels the strained film's.", "hse06_gap_eV": 1.65, "r2scan_rvv10_gap_without_spin_orbit_coupling_eV": 1.3, "spin_orbit_coupling_included": true, "bare_ionisation_energy_eV": 6.9, "bare_electron_affinity_eV": 5.26}, "fit": "3 cells of ThS₂(100) on 5 of Ga₂AsP(100), with [011] along [02-1], in 108.8 Å² and 246 atoms; the film is strained by +1.9% and −3.8% in the plane and +1.1% along its normal", "values": {"valence_offset_eV": -1.03, "conduction_offset_eV": -1.14, "work_of_separation_J_per_m2": 0.9, "shortest_distance_across_A": 2.27, "interface_dipole_eV": 0.48, "alignment": "staggered (type II), with the lower conduction edge in ThS₂ and the higher valence edge in Ga₂AsP"}, "standard_errors": {}, "definitions": {"valence_offset_eV": "The film's valence edge less the substrate's.", "conduction_offset_eV": "The film's conduction edge less the substrate's.", "work_of_separation_J_per_m2": "The energy to part the interface into two relaxed slabs, with the film still strained.", "shortest_distance_across_A": "The shortest distance between an atom of the substrate and one of the film.", "interface_dipole_eV": "How far joining raises the film's levels against the substrate's, from where a common vacuum level puts them."}, "search": ["the learned potential PET-MAD, with D3's dispersion, relaxed 32 placings of 2 pairs of endings, and has a work of separation of 0.86 J/m² for this one", "Ga₂AsP ends, before relaxing and in one cell of its face, in GaP, GaAs at 2.0 Å", "ThS₂ ends, before relaxing and in one cell of its face, in S, S at 1.2 Å, Th₂ at 2.0 Å, S at 2.8 Å", "Ga₂AsP's indices are on its ordered cell's axes, and its (100) is the (110) face of its parent zincblende"], "other_endings": ["in the same DFT with Ga₂AsP ending in GaAs, GaP at 2.0 Å, which ranks 0.44 J/m² behind: valence offset −0.37 eV, conduction offset −0.48 eV, dipole +1.16 eV and work of separation 0.45 J/m², with a bare ionisation energy of 5.38 eV for Ga₂AsP and S–As nearest across (its joined cell's furthest atom, of S, moved 1.13 Å; less sure, for next to no gap in the joined cell)"], "bonding": "shortest distance across 2.27 Å (S–Ga, the film's atom first); contacts within 1.17 times their covalent radii and 0.7 Å of both atoms' shortest: S–Ga 4.6 per nm² at 2.27–2.58 Å, Th–P 4.6 per nm² at 2.88–3.53 Å", "structure": {"cell_A": [[-7.824, 5.561, 0.0], [-3.912, -11.122, 0.0], [0.0, 0.0, 64.0]], "symbols": "Ga As Ga P Ga As Ga P Ga As Ga P Ga As Ga P Ga As Ga P Ga As Ga P Ga As Ga P Ga As Ga P Ga As Ga P Ga As Ga P Ga As Ga P Ga As Ga P Ga As Ga P Ga As Ga P Ga As Ga P Ga As Ga P Ga As Ga P Ga As Ga P Ga As Ga P Ga As Ga P Ga As Ga P Ga As Ga P Ga As Ga P Ga As Ga P Ga As Ga P Ga As Ga P Ga As Ga P Ga As Ga P Ga As Ga P Ga As Ga P S S Th Th S S S S Th Th S S S S Th Th S S S S Th Th S S S S Th Th S S S S Th Th S S S S Th Th S S S S Th Th S S S S Th Th S S S S Th Th S S S S Th Th S S S S Th Th S S S S Th Th S S S S Th Th S S S S Th Th S S S S Th Th S S S S Th Th S S S S Th Th S S S S Th Th S S S S Th Th S S S S Th Th S S", "substrate_atoms": 120, "positions_from_the_learned_potential_A": [[-5.87, -1.01, 8.47], [-7.82, -5.39, 7.73], [-7.82, -4.13, 9.85], [-5.86, -2.78, 10.0], [-5.86, -1.41, 11.95], [-7.82, -5.52, 11.89], [-7.82, -4.12, 13.88], [-5.87, -2.78, 13.88], [-5.87, -1.44, 15.83], [-7.82, -5.56, 15.83], [-7.82, -4.12, 17.79], [-5.87, -2.78, 17.79], [-5.87, -1.44, 19.74], [-7.82, -5.56, 19.74], [-7.82, -4.12, 21.7], [-5.87, -2.78, 21.7], [-5.87, -1.44, 23.66], [-7.82, -5.56, 23.66], [-7.83, -4.08, 25.58], [-5.86, -2.76, 25.64], [-5.87, -1.52, 27.72], [-7.81, -5.56, 27.47], [-7.9, -4.14, 29.4], [-5.96, -2.8, 29.77], [-9.78, -6.57, 8.47], [-7.82, 0.17, 7.73], [-7.82, 1.43, 9.85], [-5.86, 2.78, 10.0], [-5.86, 4.15, 11.95], [-7.82, 0.04, 11.89], [-7.82, 1.44, 13.88], [-5.87, 2.78, 13.88], [-5.87, 4.12, 15.83], [-7.82, 0.0, 15.83], [-7.82, 1.44, 17.79], [-5.87, 2.78, 17.79], [-5.87, 4.12, 19.74], [-7.82, 0.0, 19.74], [-7.82, 1.44, 21.7], [-5.87, 2.78, 21.7], [-5.87, 4.12, 23.66], [-7.82, 0.0, 23.66], [-7.82, 1.42, 25.63], [-5.87, 2.78, 25.6], [-9.78, -6.93, 27.53], [-7.8, -0.06, 27.58], [-7.84, 1.62, 29.3], [-5.88, 2.87, 29.45], [-1.96, -1.01, 8.47], [-3.91, -5.39, 7.73], [-3.91, -4.13, 9.85], [-1.95, -2.78, 10.0], [-1.95, -1.41, 11.95], [-3.91, -5.52, 11.89], [-3.91, -4.12, 13.88], [-1.96, -2.78, 13.88], [-1.96, -1.44, 15.83], [-3.91, -5.56, 15.83], [-3.91, -4.12, 17.79], [-1.96, -2.78, 17.79], [-1.96, -1.44, 19.74], [-3.91, -5.56, 19.74], [-3.91, -4.12, 21.7], [-1.96, -2.78, 21.7], [-1.96, -1.44, 23.66], [-3.91, -5.56, 23.66], [-3.89, -4.11, 25.61], [-1.94, -2.77, 25.65], [-1.95, -1.45, 27.69], [-3.91, -5.53, 27.56], [-3.91, -3.99, 29.45], [-1.95, -2.69, 29.77], [-5.87, -6.57, 8.47], [-3.91, 0.17, 7.73], [-3.91, 1.43, 9.85], [-5.86, -8.34, 10.0], [-5.86, -6.97, 11.95], [-3.91, 0.04, 11.89], [-3.91, 1.44, 13.88], [-5.87, -8.34, 13.88], [-5.87, -7.0, 15.83], [-3.91, 0.0, 15.83], [-3.91, 1.44, 17.79], [-5.87, -8.34, 17.79], [-5.87, -7.0, 19.74], [-3.91, 0.0, 19.74], [-3.91, 1.44, 21.7], [-5.87, -8.34, 21.7], [-5.87, -7.0, 23.66], [-3.91, 0.0, 23.66], [-3.92, 1.42, 25.61], [-5.88, -8.35, 25.57], [-5.86, -6.99, 27.52], [-3.92, -0.05, 27.54], [-3.89, 1.57, 29.34], [-5.9, -8.12, 29.53], [-9.78, -1.01, 8.47], [-3.91, -10.95, 7.73], [-3.91, -9.69, 9.85], [-9.78, -2.78, 10.0], [-9.78, -1.41, 11.95], [-3.91, -11.08, 11.89], [-3.91, -9.68, 13.88], [-9.78, -2.78, 13.88], [-9.78, -1.44, 15.83], [0.0, 0.0, 15.83], [-3.91, -9.68, 17.79], [-9.78, -2.78, 17.79], [-9.78, -1.44, 19.74], [0.0, 0.0, 19.74], [-3.91, -9.68, 21.7], [-9.78, -2.78, 21.7], [-9.78, -1.44, 23.66], [0.0, 0.0, 23.66], [-3.93, -9.68, 25.58], [-9.8, -2.75, 25.64], [-9.78, -1.42, 27.66], [-3.93, -11.09, 27.52], [-3.96, -9.41, 29.27], [-9.74, -2.69, 29.68], [-8.29, 2.66, 56.27], [-11.38, -5.23, 55.8], [-1.9, 0.03, 54.39], [-6.15, 3.24, 54.7], [-7.17, -8.74, 54.1], [-0.91, -2.04, 52.9], [-4.15, -9.68, 52.41], [-5.76, 2.51, 51.87], [-3.11, 2.04, 51.02], [-7.0, 4.8, 50.84], [-1.83, -0.24, 50.12], [-8.07, 2.35, 49.33], [-4.86, -8.47, 48.89], [-11.09, -5.88, 48.1], [-2.0, 0.16, 47.28], [-5.91, 2.94, 47.27], [-7.18, -8.66, 46.45], [-0.95, -1.98, 45.66], [-4.16, -9.7, 45.22], [-5.75, 2.54, 44.43], [-3.11, 2.06, 43.61], [-7.02, 4.85, 43.59], [-1.83, -0.24, 42.78], [-8.07, 2.35, 41.99], [-4.86, -8.47, 41.55], [-11.09, -5.88, 40.76], [-2.0, 0.16, 39.94], [-5.91, 2.94, 39.92], [-7.18, -8.66, 39.1], [-0.95, -1.98, 38.31], [-4.16, -9.7, 37.87], [-5.75, 2.54, 37.08], [-3.18, 2.11, 36.32], [-7.0, 4.85, 36.37], [-1.87, -0.17, 35.51], [-8.23, 2.37, 34.74], [-4.48, -8.44, 33.96], [-7.11, 5.05, 33.64], [-1.98, 0.13, 32.76], [-5.8, 3.04, 32.41], [-7.1, -8.66, 32.25], [-11.65, -5.32, 31.0], [-8.29, -6.61, 56.27], [-7.47, -3.38, 55.8], [-9.73, -3.68, 54.39], [-6.15, -6.02, 54.7], [-3.25, -6.89, 54.1], [-8.73, -5.74, 52.9], [-8.06, -2.27, 52.41], [-5.76, -6.75, 51.87], [-3.11, -7.22, 51.02], [-7.0, -4.47, 50.84], [-9.66, -3.95, 50.12], [-8.07, -6.92, 49.33], [-8.77, -1.05, 48.89], [-7.18, -4.03, 48.1], [-9.82, -3.55, 47.28], [-5.91, -6.33, 47.27], [-3.27, -6.81, 46.45], [-8.77, -5.69, 45.66], [-8.07, -2.28, 45.22], [-5.75, -6.73, 44.43], [-3.11, -7.21, 43.61], [-7.02, -4.42, 43.59], [-9.66, -3.95, 42.78], [-8.07, -6.92, 41.99], [-8.77, -1.05, 41.55], [-7.18, -4.03, 40.76], [-9.82, -3.55, 39.94], [-5.91, -6.33, 39.92], [-3.27, -6.81, 39.1], [-8.77, -5.69, 38.31], [-8.07, -2.28, 37.87], [-5.75, -6.73, 37.08], [-3.07, -7.26, 36.29], [-6.96, -4.41, 36.19], [-9.58, -3.97, 35.43], [-7.95, -6.79, 34.71], [-8.78, -1.13, 34.08], [-7.01, -3.81, 33.2], [-9.82, -3.8, 32.6], [-5.9, -6.31, 32.6], [-3.69, -5.71, 31.11], [-8.33, -5.79, 31.2], [-4.38, -4.75, 56.27], [-3.55, -1.53, 55.8], [-5.81, -1.83, 54.39], [-2.24, -4.17, 54.7], [-7.17, 0.52, 54.1], [-4.82, -3.89, 52.9], [-4.15, -0.41, 52.41], [-1.84, -4.9, 51.87], [-7.03, 0.19, 51.02], [-3.09, -2.62, 50.84], [-5.75, -2.1, 50.12], [-4.16, -5.07, 49.33], [-4.86, 0.8, 48.89], [-3.27, -2.17, 48.1], [-5.91, -1.7, 47.28], [-2.0, -4.48, 47.27], [-7.18, 0.61, 46.45], [-4.86, -3.83, 45.66], [-4.16, -0.43, 45.22], [-1.84, -4.88, 44.43], [-7.02, 0.21, 43.61], [-3.1, -2.57, 43.59], [-5.75, -2.1, 42.78], [-4.16, -5.07, 41.99], [-4.86, 0.8, 41.55], [-3.27, -2.17, 40.76], [-5.91, -1.7, 39.94], [-2.0, -4.48, 39.92], [-7.18, 0.61, 39.1], [-4.86, -3.83, 38.31], [-4.16, -0.43, 37.87], [-1.84, -4.88, 37.08], [-7.06, 0.19, 36.32], [-3.1, -2.57, 36.24], [-5.73, -2.04, 35.43], [-4.16, -5.08, 34.71], [-5.1, 0.89, 34.26], [-3.37, -2.21, 33.31], [-5.94, -1.32, 32.63], [-1.99, -4.47, 32.8], [-7.4, 0.78, 31.52], [-4.08, -0.18, 30.93]], "relaxed_positions_A": [[-5.87, -1.01, 8.47], [-7.82, -5.39, 7.73], [-7.82, -4.13, 9.85], [-5.86, -2.78, 10.0], [-5.86, -1.41, 11.95], [-7.82, -5.52, 11.89], [-7.82, -4.12, 13.88], [-5.87, -2.78, 13.88], [-5.87, -1.44, 15.83], [-7.82, -5.56, 15.83], [-7.82, -4.12, 17.79], [-5.87, -2.78, 17.79], [-5.87, -1.44, 19.74], [-7.82, -5.56, 19.74], [-7.82, -4.12, 21.7], [-5.87, -2.78, 21.7], [-5.87, -1.44, 23.66], [-7.82, -5.56, 23.66], [-7.82, -4.08, 25.58], [-5.86, -2.76, 25.66], [-5.89, -1.49, 27.72], [-7.8, -5.57, 27.48], [-7.86, -4.14, 29.39], [-5.95, -2.77, 29.77], [-9.78, -6.57, 8.47], [-7.82, 0.17, 7.73], [-7.82, 1.43, 9.85], [-5.86, 2.78, 10.0], [-5.86, 4.15, 11.95], [-7.82, 0.04, 11.89], [-7.82, 1.44, 13.88], [-5.87, 2.78, 13.88], [-5.87, 4.12, 15.83], [-7.82, 0.0, 15.83], [-7.82, 1.44, 17.79], [-5.87, 2.78, 17.79], [-5.87, 4.12, 19.74], [-7.82, 0.0, 19.74], [-7.82, 1.44, 21.7], [-5.87, 2.78, 21.7], [-5.87, 4.12, 23.66], [-7.82, 0.0, 23.66], [-7.83, 1.43, 25.62], [-5.88, 2.78, 25.6], [-9.8, -6.91, 27.49], [-7.84, -0.03, 27.59], [-7.88, 1.64, 29.32], [-5.88, 2.85, 29.37], [-1.96, -1.01, 8.47], [-3.91, -5.39, 7.73], [-3.91, -4.13, 9.85], [-1.95, -2.78, 10.0], [-1.95, -1.41, 11.95], [-3.91, -5.52, 11.89], [-3.91, -4.12, 13.88], [-1.96, -2.78, 13.88], [-1.96, -1.44, 15.83], [-3.91, -5.56, 15.83], [-3.91, -4.12, 17.79], [-1.96, -2.78, 17.79], [-1.96, -1.44, 19.74], [-3.91, -5.56, 19.74], [-3.91, -4.12, 21.7], [-1.96, -2.78, 21.7], [-1.96, -1.44, 23.66], [-3.91, -5.56, 23.66], [-3.9, -4.12, 25.62], [-1.95, -2.77, 25.65], [-1.94, -1.43, 27.64], [-3.9, -5.52, 27.61], [-3.91, -3.93, 29.47], [-1.96, -2.58, 29.75], [-5.87, -6.57, 8.47], [-3.91, 0.17, 7.73], [-3.91, 1.43, 9.85], [-5.86, -8.34, 10.0], [-5.86, -6.97, 11.95], [-3.91, 0.04, 11.89], [-3.91, 1.44, 13.88], [-5.87, -8.34, 13.88], [-5.87, -7.0, 15.83], [-3.91, 0.0, 15.83], [-3.91, 1.44, 17.79], [-5.87, -8.34, 17.79], [-5.87, -7.0, 19.74], [-3.91, 0.0, 19.74], [-3.91, 1.44, 21.7], [-5.87, -8.34, 21.7], [-5.87, -7.0, 23.66], [-3.91, 0.0, 23.66], [-3.92, 1.45, 25.59], [-5.88, -8.31, 25.63], [-5.85, -6.99, 27.64], [-3.92, -0.05, 27.5], [-3.88, 1.58, 29.25], [-5.88, -8.19, 29.68], [-9.78, -1.01, 8.47], [-3.91, -10.95, 7.73], [-3.91, -9.69, 9.85], [-9.78, -2.78, 10.0], [-9.78, -1.41, 11.95], [-3.91, -11.08, 11.89], [-3.91, -9.68, 13.88], [-9.78, -2.78, 13.88], [-9.78, -1.44, 15.83], [0.0, 0.0, 15.83], [-3.91, -9.68, 17.79], [-9.78, -2.78, 17.79], [-9.78, -1.44, 19.74], [0.0, 0.0, 19.74], [-3.91, -9.68, 21.7], [-9.78, -2.78, 21.7], [-9.78, -1.44, 23.66], [0.0, 0.0, 23.66], [-3.93, -9.64, 25.55], [-9.79, -2.75, 25.65], [-9.77, -1.45, 27.68], [-3.93, -11.05, 27.48], [-3.92, -9.43, 29.29], [-9.7, -2.71, 29.75], [-8.36, 2.49, 56.3], [-11.45, -5.4, 55.83], [-1.97, -0.14, 54.41], [-6.22, 3.07, 54.72], [-7.24, -8.92, 54.13], [-0.98, -2.21, 52.92], [-4.22, -9.85, 52.43], [-5.83, 2.34, 51.89], [-3.19, 1.87, 51.04], [-7.07, 4.63, 50.87], [-1.91, -0.41, 50.15], [-8.14, 2.18, 49.36], [-4.93, -8.64, 48.92], [-11.17, -6.05, 48.13], [-2.07, -0.01, 47.31], [-5.98, 2.77, 47.3], [-7.25, -8.83, 46.48], [-1.02, -2.15, 45.68], [-4.23, -9.87, 45.25], [-5.82, 2.37, 44.46], [-3.18, 1.89, 43.64], [-7.09, 4.67, 43.62], [-1.91, -0.41, 42.8], [-8.14, 2.18, 42.01], [-4.93, -8.64, 41.57], [-11.17, -6.05, 40.78], [-2.07, -0.01, 39.96], [-5.98, 2.77, 39.95], [-7.25, -8.83, 39.13], [-1.02, -2.15, 38.34], [-4.23, -9.87, 37.9], [-5.82, 2.37, 37.11], [-3.29, 1.98, 36.17], [-7.09, 4.68, 36.33], [-1.9, -0.27, 35.3], [-8.46, 2.22, 34.88], [-4.01, -8.34, 33.72], [-7.04, 4.63, 33.52], [-1.86, -0.3, 32.44], [-5.49, 2.72, 32.22], [-6.84, -9.0, 33.05], [-11.48, -5.47, 30.87], [-8.36, -6.78, 56.3], [-7.54, -3.55, 55.83], [-9.8, -3.85, 54.41], [-6.22, -6.2, 54.72], [-3.33, -7.06, 54.13], [-8.8, -5.92, 52.92], [-8.13, -2.44, 52.43], [-5.83, -6.93, 51.89], [-3.19, -7.4, 51.04], [-7.07, -4.64, 50.87], [-9.73, -4.12, 50.15], [-8.14, -7.09, 49.36], [-8.85, -1.23, 48.92], [-7.25, -4.2, 48.13], [-9.9, -3.72, 47.31], [-5.98, -6.5, 47.3], [-3.34, -6.98, 46.48], [-8.84, -5.86, 45.68], [-8.14, -2.46, 45.25], [-5.82, -6.9, 44.46], [-3.18, -7.38, 43.64], [-7.09, -4.59, 43.62], [-9.73, -4.12, 42.8], [-8.14, -7.09, 42.01], [-8.85, -1.23, 41.57], [-7.25, -4.2, 40.78], [-9.9, -3.72, 39.96], [-5.98, -6.5, 39.95], [-3.34, -6.98, 39.13], [-8.84, -5.86, 38.34], [-8.14, -2.46, 37.9], [-5.82, -6.9, 37.11], [-3.13, -7.4, 36.31], [-7.01, -4.56, 36.23], [-9.65, -4.16, 35.44], [-7.98, -6.84, 34.75], [-8.68, -1.26, 34.15], [-6.95, -3.99, 33.2], [-9.7, -4.1, 32.59], [-5.85, -6.5, 32.6], [-3.75, -5.65, 31.08], [-8.17, -6.04, 31.11], [-4.45, -4.92, 56.3], [-3.62, -1.7, 55.83], [-5.89, -2.0, 54.41], [-2.31, -4.34, 54.72], [-7.24, 0.35, 54.13], [-4.89, -4.06, 52.92], [-4.22, -0.58, 52.43], [-1.91, -5.07, 51.89], [-7.1, 0.02, 51.04], [-3.16, -2.79, 50.87], [-5.82, -2.27, 50.15], [-4.23, -5.24, 49.36], [-4.93, 0.63, 48.92], [-3.34, -2.34, 48.13], [-5.98, -1.87, 47.31], [-2.07, -4.65, 47.3], [-7.25, 0.44, 46.48], [-4.93, -4.0, 45.68], [-4.23, -0.6, 45.25], [-1.91, -5.05, 44.46], [-7.09, 0.04, 43.64], [-3.17, -2.74, 43.62], [-5.82, -2.27, 42.8], [-4.23, -5.24, 42.01], [-4.93, 0.63, 41.57], [-3.34, -2.34, 40.78], [-5.98, -1.87, 39.96], [-2.07, -4.65, 39.95], [-7.25, 0.44, 39.13], [-4.93, -4.0, 38.34], [-4.23, -0.6, 37.9], [-1.91, -5.05, 37.11], [-7.15, 0.03, 36.36], [-3.15, -2.68, 36.26], [-5.76, -2.19, 35.45], [-4.21, -5.21, 34.77], [-5.38, 0.76, 34.31], [-3.49, -2.39, 33.21], [-6.06, -1.43, 32.65], [-2.04, -4.68, 32.94], [-7.53, 0.72, 31.5], [-4.28, 0.11, 31.07]], "largest_force_eV_per_A": 0.078}, "notes_on_the_results": {"warnings": ["The joined cell has rearranged, moving an atom of S in ThS₂ by 3.6 Å, and another search could end elsewhere."]}, "run_times": ["structure search with the learned potential PET-MAD and D3 (246 atoms): 409 s on 16 vCPUs (Intel Xeon).", "r²SCAN+rVV10 potentials and edges of a bulk crystal in our DFT code, 2 runs (4 to 12 atoms): 7 s each on 16 vCPUs (AMD EPYC, Intel Xeon).", "HSE06 band edges of a bulk crystal in our DFT code, 2 runs (4 to 12 atoms): 6 to 9 s each on 16 vCPUs (AMD EPYC).", "r²SCAN+rVV10 relaxation of a slab in our DFT code, 5 runs (120 to 246 atoms): 117 to 3,782 s each on 16 vCPUs (Intel Xeon).", "r²SCAN+rVV10 single point of a slab in our DFT code, 5 runs (120 to 246 atoms): 61 to 498 s each on 16 vCPUs (Intel Xeon)."]}